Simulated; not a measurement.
{"material": "Pm-3m LaAlO₃(110) on P-1 CaGe₂O₅(10-1)", "family": "junctions of semiconductors and insulators", "design": {"substrate": "CaGe2O5", "film": "LaAlO3 Pm-3m", "fit": 1}, "method": "One abrupt interface between two stoichiometric slabs in vacuum, at 0 K, with the film strained to the substrate. Indices are on the axes of each space group's standard setting. Each crystal was relaxed beforehand in r²SCAN+rVV10 in VASP. The learned potential PET-MAD ranked its faces and endings, and with D3 chose the arrangement, and but for magnetic metals and some other magnets set the film's thinning and inner displacements and each slab's far face, which DFT holds as they are. r²SCAN+rVV10 in our DFT code (PAW, 480 eV, dipole correction) relaxed up to 6 Å on each side of the interface, and the same atoms of each slab alone, for up to three pairs of endings. The values are those of the pair with the highest work of separation less the cost of its two cuts, which is the potential's less what the bare slabs gain in DFT. Band edges are those of the unstrained bulk crystals in HSE06, plus any spin–orbit shift from r²SCAN in VASP, lined up by the atoms' potentials in each slab's middle, and followed to the interface along any field there.", "check_against_measurements": {"summary": "The valence offsets were compared with published measurements on 103 pairs, whatever face was measured, and the conduction offsets on 40, many of them derived from measured gaps. They were 0.91 and 0.93 eV off (root mean square). Half of the valence offsets were within 0.38 eV, but 19 missed by over 1 eV, and the worst by 3.9 eV. Sorted afterwards, those with a face that is said to be made neutral by a partly filled plane, or with a warning of a field, did no better than predicting no change, and those with a gap of over 6 eV were about 1.2 eV off. The work and the dipole are unchecked. About a fifth of the library was added after this comparison: most of its magnets, ordered alloys and semimetals, every crystal of over 24 atoms, and those with Pr, Nd or a noble gas.", "properties": {"valence offset": {"bar": "missed, with a mean error in a change of 0.92 eV, against a bar of 0.35 and 1.76 for predicting no change", "least_change_taken_as_resolved": "0.95 eV"}, "conduction offset": {"bar": "missed, with a mean error in a change of 0.70 eV, against a bar of 0.35 and 1.42 for predicting no change", "least_change_taken_as_resolved": "0.95 eV"}}}, "warnings": ["Nothing tests how far the two crystals would react in time, or whether this interface could be grown. Other faces, endings or oxygen contents can give very different values."], "caution": "Some of these results are doubtful; see the notes after them.", "substrate": {"formula": "CaGe2O5", "space_group": "P-1", "lattice_lengths_A": [5.413, 5.526, 6.858], "face": "(10-1)", "cells_in_the_ending": 1, "outer_planes_before_relaxing": "O₂, Ca at 0.4 Å, Ge at 0.9 Å, Ca at 1.4 Å", "on_the_relaxed_bare_face": "each element's outermost atom lies at a depth of 0.0 Å for O, 0.5 Å for Ca and 0.9 Å for Ge", "hse06_gap_eV": 4.67, "r2scan_rvv10_gap_without_spin_orbit_coupling_eV": 3.48, "spin_orbit_coupling_included": true, "bare_ionisation_energy_eV": 6.64, "bare_electron_affinity_eV": 1.97}, "film": {"formula": "LaAlO3", "space_group": "Pm-3m", "lattice_lengths_A": [3.775, 3.775, 3.775], "face": "(110)", "cells_in_the_ending": 1, "outer_planes_before_relaxing": "O, LaAlO at 1.3 Å, O₂ at 2.7 Å (the cut goes through a plane of O₂, and leaves it partly filled, with O)", "on_the_relaxed_bare_face": "each element's outermost atom lies at a depth of 0.0 Å for O, 1.0 Å for La and 1.1 Å for Al", "note": "The lattice lengths are the unstrained crystal's, and the bare levels the strained film's.", "hse06_gap_eV": 4.87, "r2scan_rvv10_gap_without_spin_orbit_coupling_eV": 4.0, "spin_orbit_coupling_included": true, "bare_ionisation_energy_eV": 7.53, "bare_electron_affinity_eV": 2.66}, "fit": "4 cells of LaAlO₃(110) on 2 of CaGe₂O₅(10-1), with [001] along [111], in 78.1 Å² and 268 atoms; the film is strained by +0.6% and −3.7% in the plane and +1.0% along its normal", "values": {"valence_offset_eV": 0.87, "conduction_offset_eV": 1.07, "work_of_separation_J_per_m2": 2.0, "shortest_distance_across_A": 1.9, "interface_dipole_eV": 1.77, "alignment": "staggered (type II), with the lower conduction edge in CaGe₂O₅ and the higher valence edge in LaAlO₃"}, "standard_errors": {}, "definitions": {"valence_offset_eV": "The film's valence edge less the substrate's.", "conduction_offset_eV": "The film's conduction edge less the substrate's.", "work_of_separation_J_per_m2": "The energy to part the interface into two relaxed slabs, with the film still strained.", "shortest_distance_across_A": "The shortest distance between an atom of the substrate and one of the film.", "interface_dipole_eV": "How far joining raises the film's levels against the substrate's, from where a common vacuum level puts them."}, "search": ["the learned potential PET-MAD, with D3's dispersion, relaxed 32 placings of 2 pairs of endings, and has a work of separation of 2.14 J/m² for this one", "CaGe₂O₅ ends, before relaxing and in one cell of its face, in O₂, Ca at 0.4 Å, Ge at 0.9 Å, Ca at 1.4 Å", "LaAlO₃ ends, before relaxing and in one cell of its face, in O, LaAlO at 1.3 Å, O₂ at 2.7 Å (the cut goes through a plane of O₂, and leaves it partly filled, with O)"], "other_endings": ["in the same DFT with CaGe₂O₅ ending in O₃, Ge at 0.7 Å, Ge at 1.0 Å, Ge at 1.3 Å, which ranks 0.26 J/m² behind: valence offset −0.07 eV, conduction offset +0.13 eV, dipole −1.61 eV and work of separation 1.74 J/m², with a bare ionisation energy of 9.07 eV for CaGe₂O₅ and O–Ge nearest across (its joined cell's furthest atom, of O, moved 2.21 Å; less sure, for a rearranged joined cell and the start of a reaction or of mixing)"], "bonding": "shortest distance across 1.90 Å (Al–O, the film's atom first); contacts within 1.17 times their covalent radii and 0.7 Å of both atoms' shortest: Al–O 3.8 per nm² at 1.90–2.18 Å, O–Ca 9.0 per nm² at 2.15–2.81 Å, La–O 2.6 per nm² at 2.44–2.57 Å, La–Ge 1.3 per nm² at 3.17 Å", "structure": {"cell_A": [[2.176, 7.068, 0.0], [-11.051, 0.0, 0.0], [0.0, 0.0, 50.4]], "symbols": "O O O Ge Ge Ge O O O O O Ca Ge Ca O O O O O Ge Ge Ge O O O O O Ca Ge Ca O O O O O Ge Ge Ge O O O O O Ca Ge Ca O O O O O Ge Ge Ge O O O O O Ca Ge Ca O O O O O Ge Ge Ge O O O O O Ca Ge Ca O O O O O Ge Ge Ge O O O O O Ca Ge Ca O O O O O Ge Ge Ge O O O O O Ca Ge Ca O O O O O Ge Ge Ge O O O O O Ca Ge Ca O O O La Al O O O La Al O O O La Al O O O La Al O O O La Al O O O La Al O O O La Al O O O La Al O O O La Al O O O La Al O O O La Al O O O La Al O O O La Al O O O La Al O O O La Al O O O La Al O O O La Al O O O La Al O O O La Al O O O La Al O O O La Al O O O La Al O O O La Al O O O La Al O O O La Al O O O La Al O O O La Al O O O La Al O O", "substrate_atoms": 128, "positions_from_the_learned_potential_A": [[0.77, 5.58, 6.52], [-2.62, 1.13, 6.69], [-2.12, 5.85, 6.64], [-0.58, 6.49, 7.17], [-3.42, 5.04, 7.52], [-1.44, 2.23, 7.49], [0.04, 3.05, 7.37], [-0.8, 1.01, 8.65], [-2.72, 3.45, 8.05], [-0.8, 6.5, 8.93], [1.68, 5.49, 9.17], [-4.27, 1.93, 9.19], [0.74, 6.97, 9.94], [-2.01, 5.14, 10.46], [-2.43, 1.23, 10.71], [-5.27, 0.24, 10.78], [-3.53, 3.44, 11.18], [0.16, 5.8, 11.38], [-0.84, 3.25, 11.32], [0.55, 4.15, 11.87], [-2.29, 2.27, 12.19], [-5.13, 0.4, 12.51], [-3.73, 1.3, 13.02], [-2.58, 5.82, 13.04], [-1.04, 1.14, 13.17], [0.69, 4.28, 13.61], [-2.24, 3.32, 13.68], [-0.37, 6.53, 14.0], [-3.17, 4.64, 14.5], [-0.45, 2.76, 15.0], [1.42, 5.97, 15.32], [-1.51, 5.01, 15.39], [-1.95, 1.08, 15.83], [-3.76, 3.47, 15.96], [-4.79, 0.92, 15.97], [-3.39, 1.82, 16.49], [1.47, 7.02, 16.81], [-1.37, 5.14, 17.13], [0.04, 6.05, 17.65], [-1.0, 3.5, 17.66], [-2.81, 5.89, 17.79], [-3.25, 1.96, 18.24], [-0.65, 0.99, 18.3], [1.22, 4.21, 18.62], [-1.6, 2.33, 19.1], [-4.39, 0.4, 19.65], [-2.56, 3.61, 20.02], [0.02, 2.77, 19.98], [-3.68, 5.79, 20.6], [-2.19, 1.1, 20.5], [-0.99, 5.59, 20.76], [0.42, 6.59, 21.1], [-2.45, 4.62, 21.54], [0.18, 2.71, 21.72], [-3.99, 3.74, 22.41], [-4.83, 1.11, 22.03], [-1.29, 3.36, 22.51], [0.61, 6.85, 22.86], [-2.27, 5.76, 23.07], [-2.99, 1.59, 23.38], [-3.53, 6.67, 23.93], [-0.25, 5.02, 24.1], [1.74, 6.34, 25.14], [-5.38, 1.08, 24.8], [-4.76, 5.58, 6.52], [-8.14, 1.13, 6.69], [-7.64, 5.85, 6.64], [-6.11, 6.49, 7.17], [-8.94, 5.04, 7.52], [-6.96, 2.23, 7.49], [-5.49, 3.05, 7.37], [-6.33, 1.01, 8.65], [-8.25, 3.45, 8.05], [-6.33, 6.5, 8.93], [-3.84, 5.49, 9.17], [-9.8, 1.93, 9.19], [-4.79, 6.97, 9.94], [-7.54, 5.14, 10.46], [-7.96, 1.23, 10.71], [-10.79, 0.24, 10.78], [-9.05, 3.44, 11.18], [-5.36, 5.8, 11.38], [-6.37, 3.25, 11.32], [-4.97, 4.15, 11.87], [-7.81, 2.27, 12.19], [-10.66, 0.4, 12.51], [-9.25, 1.3, 13.02], [-8.11, 5.82, 13.04], [-6.57, 1.14, 13.17], [-4.83, 4.28, 13.61], [-7.76, 3.32, 13.68], [-5.89, 6.53, 14.0], [-8.7, 4.64, 14.5], [-5.98, 2.76, 15.0], [-4.1, 5.97, 15.32], [-7.03, 5.01, 15.39], [-7.47, 1.08, 15.83], [-9.29, 3.47, 15.96], [-10.32, 0.92, 15.97], [-8.91, 1.82, 16.49], [-4.05, 7.02, 16.81], [-6.9, 5.14, 17.13], [-5.49, 6.05, 17.65], [-6.52, 3.5, 17.66], [-8.33, 5.89, 17.79], [-8.77, 1.96, 18.24], [-6.18, 0.99, 18.3], [-4.31, 4.21, 18.62], [-7.11, 2.32, 19.09], [-9.9, 0.41, 19.6], [-8.07, 3.6, 19.96], [-5.46, 2.77, 19.93], [-9.22, 5.76, 20.5], [-7.66, 1.11, 20.59], [-6.52, 5.61, 20.66], [-5.14, 6.57, 21.16], [-7.98, 4.64, 21.44], [-5.27, 2.73, 21.65], [-9.54, 3.7, 22.36], [-10.47, 1.0, 21.9], [-6.77, 3.37, 22.35], [-5.07, 6.71, 22.96], [-7.84, 5.6, 22.99], [-8.25, 1.88, 23.3], [-8.71, 7.04, 23.6], [-5.88, 4.63, 24.04], [-4.0, 5.46, 25.16], [-10.15, 1.37, 24.35], [-6.82, 5.91, 43.88], [-8.25, 4.45, 42.88], [-5.4, 5.44, 42.8], [-5.64, 3.57, 43.01], [-3.99, 4.93, 41.59], [-6.41, 5.81, 41.35], [-5.77, 3.61, 40.11], [-7.75, 6.27, 40.14], [-8.3, 4.51, 40.14], [-6.53, 5.84, 38.74], [-4.03, 4.96, 38.82], [-3.3, 2.73, 37.44], [-5.25, 5.39, 37.44], [-5.79, 3.62, 37.44], [-4.0, 4.94, 36.1], [-6.49, 5.83, 36.1], [-5.79, 3.62, 34.75], [-2.75, 4.5, 34.75], [-3.3, 2.74, 34.75], [-6.49, 5.83, 33.4], [-4.0, 4.94, 33.4], [-3.3, 2.73, 32.05], [-5.25, 5.39, 32.05], [-5.79, 3.62, 32.05], [-4.02, 4.97, 30.7], [-6.52, 5.84, 30.76], [-5.78, 3.61, 29.37], [-2.77, 4.5, 29.41], [-3.32, 2.73, 29.41], [-6.43, 5.64, 28.14], [-3.95, 4.89, 27.94], [-3.26, 2.73, 26.74], [-5.24, 5.48, 26.68], [-5.56, 3.57, 26.31], [-6.66, 5.9, 25.61], [-2.92, 0.61, 43.88], [-2.18, 6.21, 42.88], [-1.51, 0.14, 42.8], [0.43, 5.33, 43.01], [-8.97, 6.69, 41.59], [-2.52, 0.51, 41.35], [0.3, 5.38, 40.11], [-3.85, 0.97, 40.14], [-2.23, 6.28, 40.14], [-2.64, 0.54, 38.74], [2.04, 6.72, 38.82], [-8.28, 4.5, 37.44], [-1.35, 0.08, 37.44], [0.28, 5.39, 37.44], [-8.98, 6.71, 36.1], [-2.6, 0.53, 36.1], [0.28, 5.39, 34.75], [-7.74, 6.27, 34.75], [-8.28, 4.5, 34.75], [-2.6, 0.52, 33.4], [-8.98, 6.71, 33.4], [-8.28, 4.5, 32.05], [-1.35, 0.08, 32.05], [0.28, 5.39, 32.05], [2.07, 6.76, 30.69], [-2.62, 0.52, 30.74], [0.3, 5.4, 29.37], [-7.72, 6.25, 29.36], [-8.36, 4.53, 29.44], [-2.54, 0.49, 28.09], [-8.94, 6.66, 27.96], [-8.25, 4.55, 26.68], [-1.41, 0.06, 26.56], [0.25, 5.3, 26.75], [-2.82, 0.55, 25.45], [-7.9, 2.37, 43.88], [-9.34, 0.91, 42.88], [-6.49, 1.9, 42.8], [-6.72, 0.03, 43.01], [-5.08, 1.39, 41.59], [-7.5, 2.27, 41.35], [-6.86, 0.08, 40.11], [-8.83, 2.74, 40.14], [-9.39, 0.97, 40.14], [-7.62, 2.31, 38.74], [-5.12, 1.42, 38.82], [-2.21, 6.27, 37.44], [-6.33, 1.85, 37.44], [-6.88, 0.08, 37.44], [-5.09, 1.41, 36.1], [-7.58, 2.29, 36.1], [-6.88, 0.08, 34.75], [-3.84, 0.97, 34.75], [-2.21, 6.27, 34.75], [-7.58, 2.29, 33.4], [-5.09, 1.41, 33.4], [-2.21, 6.27, 32.05], [-6.33, 1.85, 32.05], [-6.88, 0.08, 32.05], [-5.11, 1.4, 30.69], [-7.6, 2.31, 30.73], [-6.89, 0.12, 29.34], [-3.84, 0.97, 29.37], [-2.24, 6.28, 29.35], [-7.45, 2.47, 28.06], [-5.01, 1.44, 27.89], [-2.18, 6.29, 26.78], [-6.42, 1.92, 26.53], [-6.96, 0.19, 26.9], [-7.84, 2.48, 25.44], [-1.83, 4.14, 43.88], [-3.27, 2.68, 42.88], [-0.42, 3.67, 42.8], [-0.65, 1.8, 43.01], [-10.06, 3.16, 41.59], [-1.43, 4.04, 41.35], [-0.79, 1.84, 40.11], [-2.76, 4.5, 40.14], [-3.32, 2.74, 40.14], [-1.55, 4.07, 38.74], [0.95, 3.19, 38.82], [-9.37, 0.97, 37.44], [-0.26, 3.62, 37.44], [-0.81, 1.85, 37.44], [-10.07, 3.18, 36.1], [-1.51, 4.06, 36.1], [-0.81, 1.85, 34.75], [-8.82, 2.73, 34.75], [-9.37, 0.97, 34.75], [-1.51, 4.06, 33.4], [-10.07, 3.18, 33.4], [-9.37, 0.97, 32.05], [-0.26, 3.62, 32.05], [-0.81, 1.85, 32.05], [0.95, 3.14, 30.68], [-1.55, 4.1, 30.79], [-0.79, 1.78, 29.35], [-8.81, 2.74, 29.34], [-9.3, 0.95, 29.32], [-1.49, 3.99, 28.2], [-10.02, 3.14, 27.93], [-9.39, 0.94, 26.58], [-0.41, 3.59, 26.85], [-0.74, 1.79, 26.73], [-1.59, 3.99, 25.54]], "relaxed_positions_A": [[0.77, 5.58, 6.52], [-2.62, 1.13, 6.69], [-2.12, 5.85, 6.64], [-0.58, 6.49, 7.17], [-3.42, 5.04, 7.52], [-1.44, 2.23, 7.49], [0.04, 3.05, 7.37], [-0.8, 1.01, 8.65], [-2.72, 3.45, 8.05], [-0.8, 6.5, 8.93], [1.68, 5.49, 9.17], [-4.27, 1.93, 9.19], [0.74, 6.97, 9.94], [-2.01, 5.14, 10.46], [-2.43, 1.23, 10.71], [-5.27, 0.24, 10.78], [-3.53, 3.44, 11.18], [0.16, 5.8, 11.38], [-0.84, 3.25, 11.32], [0.55, 4.15, 11.87], [-2.29, 2.27, 12.19], [-5.13, 0.4, 12.51], [-3.73, 1.3, 13.02], [-2.58, 5.82, 13.04], [-1.04, 1.14, 13.17], [0.69, 4.28, 13.61], [-2.24, 3.32, 13.68], [-0.37, 6.53, 14.0], [-3.17, 4.64, 14.5], [-0.45, 2.76, 15.0], [1.42, 5.97, 15.32], [-1.51, 5.01, 15.39], [-1.95, 1.08, 15.83], [-3.76, 3.47, 15.96], [-4.79, 0.92, 15.97], [-3.39, 1.82, 16.49], [1.47, 7.02, 16.81], [-1.37, 5.14, 17.13], [0.04, 6.05, 17.65], [-1.0, 3.5, 17.66], [-2.81, 5.89, 17.79], [-3.25, 1.96, 18.24], [-0.65, 0.99, 18.3], [1.22, 4.21, 18.62], [-1.6, 2.32, 19.12], [-4.4, 0.41, 19.68], [-2.56, 3.61, 20.02], [0.03, 2.78, 19.98], [-3.68, 5.78, 20.59], [-2.19, 1.09, 20.49], [-1.0, 5.61, 20.75], [0.41, 6.59, 21.11], [-2.44, 4.62, 21.55], [0.18, 2.73, 21.73], [-4.0, 3.75, 22.41], [-4.82, 1.13, 22.04], [-1.28, 3.37, 22.5], [0.6, 6.86, 22.86], [-2.28, 5.76, 23.07], [-2.98, 1.62, 23.42], [-3.56, 6.65, 23.93], [-0.27, 5.09, 24.19], [1.74, 6.35, 25.14], [-5.42, 1.06, 24.82], [-4.76, 5.58, 6.52], [-8.14, 1.13, 6.69], [-7.64, 5.85, 6.64], [-6.11, 6.49, 7.17], [-8.94, 5.04, 7.52], [-6.96, 2.23, 7.49], [-5.49, 3.05, 7.37], [-6.33, 1.01, 8.65], [-8.25, 3.45, 8.05], [-6.33, 6.5, 8.93], [-3.84, 5.49, 9.17], [-9.8, 1.93, 9.19], [-4.79, 6.97, 9.94], [-7.54, 5.14, 10.46], [-7.96, 1.23, 10.71], [-10.79, 0.24, 10.78], [-9.05, 3.44, 11.18], [-5.36, 5.8, 11.38], [-6.37, 3.25, 11.32], [-4.97, 4.15, 11.87], [-7.81, 2.27, 12.19], [-10.66, 0.4, 12.51], [-9.25, 1.3, 13.02], [-8.11, 5.82, 13.04], [-6.57, 1.14, 13.17], [-4.83, 4.28, 13.61], [-7.76, 3.32, 13.68], [-5.89, 6.53, 14.0], [-8.7, 4.64, 14.5], [-5.98, 2.76, 15.0], [-4.1, 5.97, 15.32], [-7.03, 5.01, 15.39], [-7.47, 1.08, 15.83], [-9.29, 3.47, 15.96], [-10.32, 0.92, 15.97], [-8.91, 1.82, 16.49], [-4.05, 7.02, 16.81], [-6.9, 5.14, 17.13], [-5.49, 6.05, 17.65], [-6.52, 3.5, 17.66], [-8.33, 5.89, 17.79], [-8.77, 1.96, 18.24], [-6.18, 0.99, 18.3], [-4.31, 4.21, 18.62], [-7.11, 2.31, 19.1], [-9.91, 0.41, 19.62], [-8.08, 3.61, 19.96], [-5.46, 2.76, 19.93], [-9.23, 5.76, 20.49], [-7.67, 1.1, 20.57], [-6.53, 5.62, 20.65], [-5.14, 6.56, 21.16], [-7.99, 4.63, 21.44], [-5.26, 2.75, 21.66], [-9.52, 3.7, 22.34], [-10.48, 1.01, 21.88], [-6.78, 3.37, 22.34], [-5.08, 6.71, 22.95], [-7.84, 5.61, 22.98], [-8.25, 1.86, 23.32], [-8.71, 7.05, 23.6], [-5.92, 4.57, 24.09], [-4.03, 5.43, 25.16], [-10.18, 1.4, 24.33], [-6.85, 5.88, 43.92], [-8.29, 4.42, 42.92], [-5.43, 5.41, 42.84], [-5.67, 3.54, 43.06], [-4.02, 4.9, 41.63], [-6.45, 5.78, 41.39], [-5.81, 3.58, 40.16], [-7.78, 6.25, 40.19], [-8.33, 4.48, 40.18], [-6.56, 5.82, 38.78], [-4.06, 4.93, 38.86], [-3.33, 2.71, 37.49], [-5.28, 5.36, 37.49], [-5.82, 3.59, 37.49], [-4.03, 4.92, 36.14], [-6.52, 5.8, 36.14], [-5.82, 3.59, 34.79], [-2.79, 4.48, 34.79], [-3.33, 2.71, 34.79], [-6.52, 5.8, 33.44], [-4.03, 4.92, 33.44], [-3.33, 2.71, 32.09], [-5.28, 5.36, 32.09], [-5.82, 3.59, 32.09], [-4.06, 4.94, 30.72], [-6.56, 5.82, 30.78], [-5.82, 3.59, 29.41], [-2.8, 4.47, 29.43], [-3.35, 2.7, 29.41], [-6.47, 5.61, 28.16], [-3.99, 4.87, 27.95], [-3.3, 2.7, 26.74], [-5.28, 5.46, 26.7], [-5.59, 3.55, 26.32], [-6.69, 5.89, 25.61], [-2.96, 0.58, 43.92], [-2.22, 6.19, 42.92], [-1.54, 0.11, 42.84], [0.4, 5.31, 43.06], [-9.0, 6.67, 41.63], [-2.55, 0.48, 41.39], [0.26, 5.35, 40.16], [-3.88, 0.94, 40.19], [-2.27, 6.25, 40.18], [-2.67, 0.51, 38.78], [2.01, 6.7, 38.86], [-8.31, 4.48, 37.49], [-1.38, 0.06, 37.49], [0.24, 5.36, 37.49], [-9.02, 6.68, 36.14], [-2.63, 0.5, 36.14], [0.25, 5.36, 34.79], [-7.77, 6.24, 34.79], [-8.32, 4.48, 34.79], [-2.63, 0.5, 33.44], [-9.02, 6.68, 33.44], [-8.31, 4.48, 32.09], [-1.38, 0.06, 32.09], [0.24, 5.36, 32.09], [2.03, 6.74, 30.71], [-2.65, 0.49, 30.76], [0.26, 5.36, 29.4], [-7.76, 6.22, 29.38], [-8.39, 4.5, 29.47], [-2.58, 0.45, 28.09], [-8.98, 6.61, 27.96], [-8.3, 4.53, 26.71], [-1.44, 0.04, 26.57], [0.2, 5.26, 26.69], [-2.85, 0.5, 25.44], [-7.94, 2.35, 43.92], [-9.38, 0.89, 42.92], [-6.52, 1.88, 42.84], [-6.76, 0.01, 43.06], [-5.11, 1.37, 41.63], [-7.54, 2.25, 41.39], [-6.89, 0.05, 40.16], [-8.87, 2.71, 40.19], [-9.42, 0.95, 40.18], [-7.65, 2.28, 38.78], [-5.15, 1.4, 38.86], [-2.25, 6.24, 37.49], [-6.37, 1.83, 37.49], [-6.91, 0.06, 37.49], [-5.12, 1.38, 36.14], [-7.61, 2.27, 36.14], [-6.91, 0.06, 34.79], [-3.88, 0.94, 34.79], [-2.25, 6.24, 34.79], [-7.61, 2.27, 33.44], [-5.12, 1.38, 33.44], [-2.25, 6.24, 32.09], [-6.37, 1.83, 32.09], [-6.91, 0.06, 32.09], [-5.14, 1.38, 30.71], [-7.63, 2.27, 30.75], [-6.93, 0.1, 29.38], [-3.87, 0.94, 29.39], [-2.28, 6.26, 29.36], [-7.5, 2.45, 28.07], [-5.05, 1.41, 27.9], [-2.24, 6.27, 26.8], [-6.46, 1.9, 26.55], [-7.0, 0.17, 26.91], [-7.86, 2.46, 25.44], [-1.87, 4.12, 43.92], [-3.31, 2.65, 42.92], [-0.45, 3.64, 42.84], [-0.69, 1.77, 43.06], [-10.09, 3.13, 41.63], [-1.47, 4.01, 41.39], [-0.82, 1.82, 40.16], [-2.8, 4.48, 40.19], [-3.35, 2.72, 40.18], [-1.58, 4.05, 38.78], [0.92, 3.16, 38.86], [-9.4, 0.94, 37.49], [-0.3, 3.59, 37.49], [-0.84, 1.83, 37.49], [-10.1, 3.15, 36.14], [-1.54, 4.03, 36.14], [-0.84, 1.83, 34.79], [-8.86, 2.71, 34.79], [-9.4, 0.94, 34.79], [-1.54, 4.03, 33.44], [-10.1, 3.15, 33.44], [-9.4, 0.94, 32.09], [-0.3, 3.59, 32.09], [-0.84, 1.83, 32.09], [0.91, 3.11, 30.7], [-1.58, 4.07, 30.8], [-0.82, 1.76, 29.39], [-8.85, 2.72, 29.36], [-9.35, 0.92, 29.31], [-1.53, 3.98, 28.2], [-10.06, 3.14, 27.94], [-9.42, 0.92, 26.6], [-0.46, 3.56, 26.85], [-0.77, 1.76, 26.76], [-1.64, 3.92, 25.52]], "largest_force_eV_per_A": 0.064}, "notes_on_the_results": {"warnings": ["LaAlO₃'s bare levels, and so the dipole, are those of its partly filled plane, and may be far from a real surface's. So may the line-up, where the crystals hardly bond.", "The joined cell has rearranged, moving an atom of O in CaGe₂O₅ by 3.0 Å, and another search could end elsewhere.", "Alone, the slab of CaGe₂O₅ has rearranged, moving an atom of O by 1.3 Å. Its bare levels are that slab's, and the work is measured against it."]}, "run_times": ["structure search with the learned potential PET-MAD and D3 (268 atoms): 1,119 s on 16 vCPUs (AMD EPYC).", "r²SCAN+rVV10 potentials and edges of a bulk crystal in our DFT code, 2 runs (5 to 16 atoms): 4 to 7 s each on 16 vCPUs (AMD EPYC).", "HSE06 band edges of a bulk crystal in our DFT code, 2 runs (5 to 16 atoms): 5 to 16 s each on 16 vCPUs (AMD EPYC).", "r²SCAN+rVV10 relaxation of a slab in our DFT code, 5 runs (128 to 268 atoms): 82 to 1,145 s each on 16 vCPUs (AMD EPYC, Intel Xeon).", "r²SCAN+rVV10 single point of a slab in our DFT code, 5 runs (128 to 268 atoms): 61 to 469 s each on 16 vCPUs (AMD EPYC, Intel Xeon)."]}